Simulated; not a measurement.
{"series": "Local modes of Ti_Hf–N_i in monoclinic HfO₂, by charge", "what_changes": "the charge", "about": "These values are gathered from the members' own records, and the series may have further members that aren't given here. A pair of members is compared in the methods that have both. The methods disagree on it if two put it in opposite orders, each by more than any stated margin, and it's otherwise too close to tell if one is within that margin. Signs are counted likewise. A percentage is null where the mean size is within the margin. Agreement between methods doesn't show that they're right.", "quantities": [{"quantity": "the harmonic wavenumber of the highest local vibrational mode of the defect's light atoms and their neighbours, in cm⁻¹", "methods_and_checks": ["Plane-wave PAW DFT in VASP, by finite displacements, in cells of 64 to 224 sites. Each method relaxes the defect itself, on one fixed lattice. A mode counts as local only outside the host's phonon bands, so a defect with none may still vibrate faster than one whose mode lies in a gap between them. Another method's value is for the mode that is highest in r²SCAN, though it may not be that method's own highest. It's r²SCAN's value times their ratio, which may be from a smaller cell or fewer k-points. A small v is a vacancy. For modes of heavier atoms, r²SCAN passed a check against 45 measured lines in semiconductors, with none in an oxide. It found no mode for one. Its harmonic values of the rest were 2.0% off on average and 9% at worst, and its changes between defects in one host were 8% off, with the right sign in 269 of the 270 that were over 3%. HSE06 was about 2% off, and PBEsol and RPBE 3 to 4% too low."], "members": [{"member": "-1", "note": "In r²SCAN it lies 15% above the host's phonon bands. The light atom with the largest share is N (54%), which is nearest to O at 1.46 Å and Ti at 1.98 Å. Its form may be metastable in r²SCAN.", "r²SCAN": 942.0, "HSE06": 1007.0, "PBEsol": 952.0, "RPBE": 912.0}, {"member": "+1", "note": "In r²SCAN it lies 11% above the host's phonon bands. The light atom with the largest share is N (53%), which is nearest to O at 1.43 Å and O at 1.47 Å.", "r²SCAN": 911.0, "HSE06": 975.0, "PBEsol": 904.0, "RPBE": 883.0}, {"member": "+2", "note": "In r²SCAN it lies 34% above the host's phonon bands. The light atom with the largest share is N (62%), which is nearest to O at 1.36 Å and O at 1.37 Å.", "r²SCAN": 1097.0, "HSE06": 1174.0, "PBEsol": 1080.0, "RPBE": 1065.0}, {"member": "+3", "note": "In r²SCAN it lies 21% above the host's phonon bands. The light atom with the largest share is N (71%), which is nearest to O at 1.40 Å and O at 1.43 Å. Its form may be metastable in r²SCAN.", "r²SCAN": 994.0, "HSE06": 1060.0, "PBEsol": 974.0, "RPBE": 966.0}], "agreement": {"margin": 10.0, "all methods": {"on_each_member's_sign": {"agree": 4, "disagree": 0}, "on_each_pair's_order": {"agree": 6, "disagree": 0}}, "HSE06 against r²SCAN": {"on_each_member's_sign": {"agree": 4, "disagree": 0}, "on_each_pair's_order": {"agree": 6, "disagree": 0}, "mean_difference": 68.0, "mean_absolute_difference_as_percent_of_the_mean_size": 6.9, "mean_absolute_difference_in_changes_between_members_as_percent_of_their_mean_size": 6.6}, "PBEsol against r²SCAN": {"on_each_member's_sign": {"agree": 4, "disagree": 0}, "on_each_pair's_order": {"agree": 6, "disagree": 0}, "mean_difference": -8.5, "mean_absolute_difference_as_percent_of_the_mean_size": 1.4, "mean_absolute_difference_in_changes_between_members_as_percent_of_their_mean_size": 16.4}, "RPBE against r²SCAN": {"on_each_member's_sign": {"agree": 4, "disagree": 0}, "on_each_pair's_order": {"agree": 6, "disagree": 0}, "mean_difference": -29.5, "mean_absolute_difference_as_percent_of_the_mean_size": 3.0, "mean_absolute_difference_in_changes_between_members_as_percent_of_their_mean_size": 2.3}}}]}